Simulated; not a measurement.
{"series": "Adsorption of BCl3 on fluorinated crystalline oxides", "what_changes": "the oxide", "about": "These values are gathered from the members' own records, and the series may have further members that aren't given here. A pair of members is compared in the methods that have both. The methods disagree on it if two put it in opposite orders, each by more than any stated margin, and it's otherwise too close to tell if one is within that margin. Signs are counted likewise. A percentage is null where the mean size is within the margin. Agreement between methods doesn't show that they're right.", "quantities": [{"quantity": "adsorption energy, in eV", "methods_and_checks": ["Plane-wave PAW DFT, with one adsorbate in a periodic slab's cell. A learned potential proposed the poses, r²SCAN+rVV10 relaxed the best, and the other functionals took its lowest structure, which they relaxed again on metals and left as it was elsewhere, so another form may be lower in them. Each value is for the lowest structure found in which the adsorbate stays whole, counted from the clean slab and the free adsorbate, and is negative for binding. A member that reacted in every start, or in effect in its lowest structure, is missing. Reactions weren't searched for and no barrier was calculated, so a member with no remark on a lower product may be only metastable too. Members can also differ in their cell, as each one's coverage shows, and unlike surfaces in their slab's thickness and in how fully they're ended."], "members": [{"member": "fluorinated MgO(111), with 13.1 bridging F per nm²", "note": "1.1 per nm²; no bond to the surface; its class is unchecked against measurements", "r²SCAN+rVV10": -0.32, "rev-vdW-DF2": -0.26, "RPBE-D3": -0.34, "HSE06-D3": -0.46, "ωB97M-V": -0.33}, {"member": "fluorinated α-Al₂O₃(0001), with 15.3 bridging F per nm²", "note": "0.7 per nm²; no bond to the surface; its class is unchecked against measurements", "r²SCAN+rVV10": -0.31, "rev-vdW-DF2": -0.26, "RPBE-D3": -0.29, "HSE06-D3": -0.39, "ωB97M-V": -0.34}, {"member": "α-cristobalite SiO₂(101) with 4.9 F per nm²", "note": "0.6 per nm²; no bond to the surface; its class is unchecked against measurements", "r²SCAN+rVV10": -0.35, "rev-vdW-DF2": -0.28, "RPBE-D3": -0.29, "HSE06-D3": -0.37, "ωB97M-V": -0.36}, {"member": "fluorinated wurtzite ZnO(10-10), with 11.9 F per nm²", "note": "0.7 per nm²; B bonded to the surface's F at 1.40 Å, with 1 Zn–F bond of the slab opened; counted from a metastable form of the clean slab; the search also met a lower product of a reaction, at -2.02 eV in r²SCAN+rVV10; its class is unchecked against measurements", "r²SCAN+rVV10": -1.12, "rev-vdW-DF2": -0.81, "RPBE-D3": -0.58, "HSE06-D3": -1.05, "ωB97M-V": -1.05}, {"member": "fluorinated β-Ga₂O₃(010), with 2.9 terminal F and 8.7 bridging F per nm²", "note": "0.7 per nm²; B bonded to the surface's F at 1.42 Å; counted from a metastable form of the clean slab; its class is unchecked against measurements", "r²SCAN+rVV10": -1.56, "rev-vdW-DF2": -1.27, "RPBE-D3": -0.92, "HSE06-D3": -1.49, "ωB97M-V": -1.53}, {"member": "fluorinated rutile GeO₂(110), with 5.6 terminal F and 5.6 bridging F per nm²", "note": "0.9 per nm²; no bond to the surface; the search also met a lower product of a reaction, at -0.80 eV in r²SCAN+rVV10; its class is unchecked against measurements", "r²SCAN+rVV10": -0.37, "rev-vdW-DF2": -0.29, "RPBE-D3": -0.27, "HSE06-D3": -0.39, "ωB97M-V": -0.39}, {"member": "fluorinated bixbyite Y₂O₃(111), with 3.1 bridging F per nm²", "note": "0.5 per nm²; Cl bonded to the surface's Y at 2.76 Å; its class is unchecked against measurements", "r²SCAN+rVV10": -3.06, "rev-vdW-DF2": -2.69, "RPBE-D3": -2.37, "HSE06-D3": -3.24, "ωB97M-V": -3.14}, {"member": "fluorinated monoclinic ZrO₂(-111), with 18.0 F per nm²", "note": "0.8 per nm²; Cl bonded to the surface's Zr at 2.67 Å, with 3 Zr–F bonds of the slab opened; counted from a metastable form of the clean slab; its class is unchecked against measurements", "r²SCAN+rVV10": -0.44, "rev-vdW-DF2": -0.12, "RPBE-D3": 0.43, "HSE06-D3": -0.45, "ωB97M-V": -0.5}, {"member": "fluorinated bixbyite In₂O₃(111), with 3.4 bridging F per nm²", "note": "0.6 per nm²; B bonded to the surface's O at 1.42 Å; its class is unchecked against measurements", "r²SCAN+rVV10": -2.27, "rev-vdW-DF2": -1.81, "RPBE-D3": -1.43, "HSE06-D3": -2.34, "ωB97M-V": -2.3}, {"member": "fluorinated rutile SnO₂(110), with 4.7 terminal F and 4.7 bridging F per nm²", "note": "0.8 per nm²; no bond to the surface; the search also met a lower product of a reaction, at -1.23 eV in r²SCAN+rVV10; its class is unchecked against measurements", "r²SCAN+rVV10": -0.42, "rev-vdW-DF2": -0.31, "RPBE-D3": -0.28, "HSE06-D3": -0.44, "ωB97M-V": -0.43}, {"member": "fluorinated monoclinic HfO₂(-111), with 18.3 F per nm²", "note": "0.8 per nm²; no bond to the surface; counted from a metastable form of the clean slab; its class is unchecked against measurements", "r²SCAN+rVV10": -0.44, "rev-vdW-DF2": -0.32, "RPBE-D3": -0.29, "HSE06-D3": -0.51, "ωB97M-V": -0.48}], "agreement": {"margin": 0.05, "all methods": {"on_each_member's_sign": {"agree": 10, "disagree": 1}, "on_each_pair's_order": {"agree": 34, "disagree": 7, "too_close_to_tell": 14}}, "rev-vdW-DF2 against r²SCAN+rVV10": {"on_each_member's_sign": {"agree": 11, "disagree": 0}, "on_each_pair's_order": {"agree": 36, "disagree": 4, "too_close_to_tell": 15}, "mean_difference": 0.204, "mean_absolute_difference_as_percent_of_the_mean_size": 21.0, "mean_absolute_difference_in_changes_between_members_as_percent_of_their_mean_size": 17.5}, "RPBE-D3 against r²SCAN+rVV10": {"on_each_member's_sign": {"agree": 10, "disagree": 1}, "on_each_pair's_order": {"agree": 34, "disagree": 5, "too_close_to_tell": 16}, "mean_difference": 0.366, "mean_absolute_difference_as_percent_of_the_mean_size": 38.2, "mean_absolute_difference_in_changes_between_members_as_percent_of_their_mean_size": 41.6}, "HSE06-D3 against r²SCAN+rVV10": {"on_each_member's_sign": {"agree": 11, "disagree": 0}, "on_each_pair's_order": {"agree": 41, "disagree": 0, "too_close_to_tell": 14}, "mean_difference": -0.0427, "mean_absolute_difference_as_percent_of_the_mean_size": 7.0, "mean_absolute_difference_in_changes_between_members_as_percent_of_their_mean_size": 9.2}, "ωB97M-V against r²SCAN+rVV10": {"on_each_member's_sign": {"agree": 11, "disagree": 0}, "on_each_pair's_order": {"agree": 45, "disagree": 0, "too_close_to_tell": 10}, "mean_difference": -0.0173, "mean_absolute_difference_as_percent_of_the_mean_size": 3.7, "mean_absolute_difference_in_changes_between_members_as_percent_of_their_mean_size": 4.7}}}]}